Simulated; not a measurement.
{"property": "how strain changes a point defect's energies", "host": "rutile SnO2", "formula": "SnO2", "defect": "N on a site of O paired with N on a site of O", "symbol": "N_O–N_O", "method": "Plane-wave PAW DFT, in a supercell of 120 sites with one k-point away from Γ, Gaussian smearing of 0.01 eV and no symmetry, at 0 K and without vibrations, dispersion or spin–orbit coupling. Each charge starts from its own lowest site, structure and spin, which a search of many sites, rebonded shapes and random moves had found in r²SCAN and HSE06, without strain and with an older build. HSE06 relaxed the atoms to 0.005 eV/Å without strain, and to 0.01 at each strain of the series. DD-r²SCAN and r²SCAN each moved the atoms again, without strain. Each method has its own lattice and elastic constants, and its cutoff's middle is 510 eV in HSE06, 570 eV in DD-r²SCAN and 570 eV in r²SCAN. DD-r²SCAN is a dielectric-dependent global hybrid on r²SCAN, whose 24.3% of exact exchange is the inverse of r²SCAN's optical permittivity. G₀W₀ gives only the slope of the host's gap, on r²SCAN's orbitals and lattice and among 4×4×4 k-points, and warned that its gap or screening isn't converged. Each relaxed cell was searched for lower electronic states, with an open shell's net spin held. A strained one starts from the unstrained structure and magnetic order, so another form may come lower under strain. Dipoles come from the stress less the perfect supercell's, averaged over the defect's own symmetry. Charged formation energies have Kumagai and Oba's correction, with r²SCAN's static permittivity and its slope in the strain. Their dipoles take the band edge's own slope, in place of the program's estimated offset.", "known_error": "Against measurements, and as a share of their mean size, HSE06 missed the volumes of 12 dopants in Si, Ge, GaAs and diamond by 20% on average, the pressure shifts of 16 levels in Si, Ge, GaAs and InP by 19%, and the traceless dipoles of 6 defects in Si and diamond by 26%, with every clear sign right. Most of those levels' shifts are largely the band's own. No other host was checked, and so no oxide or nitride.", "definitions": "Strain and stress are positive in tension. The conventional cell's a lies along x and its b in the plane of x and y, and tensors are listed as xx, yy, zz, yz, xz and xy. The elastic dipole is minus the formation energy's slope in the strain, with the atoms' chemical potentials fixed. The relaxation volume is that energy's slope in the pressure, where 1 Å³ is 6.24 meV/GPa. It's the crystal's change of volume at a fixed number of sites. An atom's listed neighbours are only its nearest, and may leave out bonds that are over about a tenth longer. A charged defect's values depend on where its electrons go, and have the Fermi level tied to the valence band's top unless they name the conduction band. Where a strain splits either edge, dipoles and slopes take its mean, while the series takes the highest valence state and the lowest conduction one. Under biaxial strain the crystal is a film on the named plane with a free face, and under uniaxial stress a bar along the named direction with free sides, both by linear elasticity. Slopes are for the printed orientation under each equivalent plane or direction. The series takes at each sign the one that lowers the energy most, as if the defect could turn. Each charge is oriented and turned by itself, so the difference of two charges' printed slopes needn't be a level's. The values hold only for the printed form and its copies under the host's symmetry. Any form on an unlike site or along an unlike bond wasn't strained, though it can lie close in energy and have slopes of the other sign.", "notes": ["By the search it can also take the charge -2 and +3, at which it wasn't strained.", "All the methods share a supercell and k-point that needn't have the host's symmetry. Where an unpaired electron has nearly equal orbitals to choose from, that can pick one or turn the dipole."], "host_crystal": {"space_group": "P4_2/mnm", "a_b_c_Å": {"HSE06": [4.755, 4.755, 3.188], "DD-r²SCAN": [4.721, 4.721, 3.172], "r²SCAN": [4.76, 4.76, 3.201]}, "volume_per_atom_Å3": {"HSE06": 12.01, "DD-r²SCAN": 11.78, "r²SCAN": 12.08}, "bulk_modulus_GPa": {"HSE06": 206, "DD-r²SCAN": 227, "r²SCAN": 203}, "elastic_constants_in_HSE06_GPa": {"C11": 259, "C12": 173, "C13": 155, "C33": 454, "C44": 101, "C66": 206}, "band_gap_eV": {"HSE06": 2.94, "DD-r²SCAN": 4.32, "r²SCAN": 1.78}, "gap_under_pressure_meV_per_GPa": {"HSE06": 55.0, "DD-r²SCAN": 53.7, "r²SCAN": 53.5, "G₀W₀": 69.0}, "dipole_to_add_per_unit_charge_for_the_conduction_band_in_HSE06_eV": [10.5, 10.5, 15.2, 0.0, 0.0, 0.0]}, "states": [{"charge": 2, "net_spin_μB": 2, "structure_in_HSE06": {"point_group_within_0.04_Å": "1", "in_words": "One N lies between the sites, with 1 N at 1.28 Å and 1 Sn at 2.12 Å. One N has 1 N at 1.28 Å and 2 Sn at 2.24 to 2.26 Å, and lies 0.53 Å from a site of O, which in the perfect crystal has 3 neighbours at a mean 2.06 Å. A site of O, which in the perfect crystal has 3 neighbours at a mean 2.06 Å, is empty, with 3 Sn at 2.19 to 2.33 Å from its middle. The host's other largest moves are Sn by 0.38 Å. The largest moments, in μB, are 0.79 on N and 0.67 on N.", "nearest_atoms_Å": ["N 0.01 -0.08 0.01", "N -1.00 0.13 0.77", "Sn -0.47 1.76 -0.92", "Sn 1.93 -1.03 0.93", "Sn -0.40 1.47 2.46", "Sn -2.88 -1.12 0.80", "Sn 2.04 -1.10 -2.51"]}, "Bader_charges_and_volumes_in_HSE06": "N -0.57 e and 11.7 Å³; N -0.67 e and 11.4 Å³; the perfect host's O -1.32 e and 13.1 Å³; the perfect host's Sn +2.64 e and 9.8 Å³", "elastic_dipole_eV": {"HSE06": [3.4, 8.8, 16.0, -1.9, 0.5, -0.9], "DD-r²SCAN": [3.3, 9.0, 16.3, -2.1, 0.7, -1.0], "r²SCAN": [3.0, 8.3, 15.7, -1.9, 0.5, -0.6]}, "relaxation_volume_Å3": {"HSE06": 6.1, "DD-r²SCAN": 5.6, "r²SCAN": 5.9}, "relaxation_volume_with_the_Fermi_level_at_the_conduction_band_Å3": {"HSE06": 23.7, "DD-r²SCAN": 22.8, "r²SCAN": 23.0}, "slopes_of_the_formation_energy": {"meV_per_%_of_biaxial_strain": {"(0 0 1)": {"HSE06": -13, "DD-r²SCAN": -9, "r²SCAN": -4}}, "meV_per_%_of_strain_under_uniaxial_stress": {"[1 0 0]": {"HSE06": 40, "DD-r²SCAN": 44, "r²SCAN": 41}, "[0 1 0]": {"HSE06": -45, "DD-r²SCAN": -48, "r²SCAN": -43}}}}, {"charge": 0, "net_spin_μB": 2, "structure_in_HSE06": {"point_group_within_0.04_Å": "2/m", "in_words": "One N has 3 Sn at 2.10 to 2.11 Å, and lies on a site of O, which in the perfect crystal has 3 neighbours at a mean 2.06 Å. A second has the same distances. The largest moments, in μB, are 0.82 on N and 0.82 on N.", "nearest_atoms_Å": ["N 0.94 -1.44 0.00", "N -0.94 1.44 0.00", "Sn -2.43 -0.04 0.00", "Sn 2.44 0.04 0.00", "Sn -0.02 -2.40 -1.61", "Sn 0.02 2.40 -1.61", "Sn -0.02 -2.40 1.61", "Sn 0.02 2.40 1.61"]}, "Bader_charges_and_volumes_in_HSE06": "N -1.13 e and 13.9 Å³; N -1.13 e and 13.9 Å³", "elastic_dipole_eV": {"HSE06": [7.4, 7.7, 8.2, 0.0, 0.0, 2.7], "DD-r²SCAN": [8.1, 8.6, 8.7, 0.0, 0.0, 3.1], "r²SCAN": [7.3, 7.7, 8.0, 0.0, 0.0, 2.4]}, "relaxation_volume_Å3": {"HSE06": 6.0, "DD-r²SCAN": 5.9, "r²SCAN": 6.0}, "slopes_of_the_formation_energy": {"meV_per_%_of_biaxial_strain": {"(0 0 1)": {"HSE06": -95, "DD-r²SCAN": -107, "r²SCAN": -94}}, "meV_per_%_of_strain_under_uniaxial_stress": {"[1 0 0]": {"HSE06": -17, "DD-r²SCAN": -18, "r²SCAN": -16}, "[0 1 0]": {"HSE06": -23, "DD-r²SCAN": -25, "r²SCAN": -22}}}}, {"charge": -1, "net_spin_μB": 1, "structure_in_HSE06": {"point_group_within_0.04_Å": "m", "in_words": "One N has 3 Sn at 2.00 to 2.02 Å, and lies on a site of O, which in the perfect crystal has 3 neighbours at a mean 2.06 Å. One N has 3 Sn at 2.10 to 2.11 Å, and lies on a site of O, which in the perfect crystal has 3 neighbours at a mean 2.06 Å. The largest moments, in μB, are 0.80 on N.", "nearest_atoms_Å": ["N 0.89 -1.40 0.00", "N -0.88 1.40 0.00", "Sn 2.37 -0.05 0.00", "Sn 0.05 -2.35 -1.56", "Sn 0.05 -2.35 1.56", "Sn -2.37 -0.08 0.00", "Sn 0.06 2.38 -1.61", "Sn 0.06 2.38 1.61"]}, "Bader_charges_and_volumes_in_HSE06": "N -1.60 e and 14.7 Å³; N -1.14 e and 13.9 Å³", "elastic_dipole_eV": {"HSE06": [8.3, 6.9, 9.1, 0.0, 0.0, 0.3], "DD-r²SCAN": [9.1, 7.8, 9.6, 0.0, 0.0, 0.6], "r²SCAN": [8.4, 5.5, 8.7, 0.0, 0.0, 0.7]}, "relaxation_volume_Å3": {"HSE06": 6.1, "DD-r²SCAN": 6.1, "r²SCAN": 5.8}, "relaxation_volume_with_the_Fermi_level_at_the_conduction_band_Å3": {"HSE06": -2.7, "DD-r²SCAN": -2.5, "r²SCAN": -2.8}, "slopes_of_the_formation_energy": {"meV_per_%_of_biaxial_strain": {"(0 0 1)": {"HSE06": -89, "DD-r²SCAN": -102, "r²SCAN": -79}}, "meV_per_%_of_strain_under_uniaxial_stress": {"[1 0 0]": {"HSE06": -30, "DD-r²SCAN": -31, "r²SCAN": -39}, "[0 1 0]": {"HSE06": -7, "DD-r²SCAN": -10, "r²SCAN": 8}}}}], "levels": [{"transition": "(+2/0)", "notes": ["These charges' lowest forms are different centres, on unlike sites, along unlike axes or with their parts exchanged. So this level and its shifts hold only if the defect can move from one to the other."], "above_the_valence_band_eV": {"HSE06": 1.97, "DD-r²SCAN": 2.37, "r²SCAN": 0.99}, "growth_of_its_distance_from_the_valence_band_meV_per_GPa": {"HSE06": 0, "DD-r²SCAN": 1, "r²SCAN": 0}, "growth_of_its_distance_from_the_conduction_band_meV_per_GPa": {"HSE06": 55, "DD-r²SCAN": 53, "r²SCAN": 53}}, {"transition": "(0/-1)", "above_the_valence_band_eV": {"HSE06": 2.41, "DD-r²SCAN": 3.15, "r²SCAN": 1.53}, "growth_of_its_distance_from_the_valence_band_meV_per_GPa": {"HSE06": 1, "DD-r²SCAN": 1, "r²SCAN": -1}, "growth_of_its_distance_from_the_conduction_band_meV_per_GPa": {"HSE06": 54, "DD-r²SCAN": 53, "r²SCAN": 55}}], "agreement_of_the_methods": "Each of the defect's volumes and slopes has 3 methods. Of the 16 that aren't close to zero, they differ on the sign of 1 (the uniaxial slope for the charge -1 on [0 1 0]), and their range is a median 10% of the largest size.", "series_in_HSE06": {"hydrostatic_pressure": {"volume_change_%": [-1.5, 0.0, 1.5], "pressure_GPa": [3.22, 0.0, -2.96], "band_gap_eV": [3.117, 2.944, 2.778], "charge_+2": {"change_in_formation_energy_meV": [113, 0, -122], "the_same_at_the_conduction_band_meV": [458, 0, -455], "mean_distance_from_N_to_its_1_nearest_N_Å": [1.276, 1.276, 1.275]}, "charge_0": {"change_in_formation_energy_meV": [117, 0, -113], "mean_distance_from_N_to_its_3_nearest_Sn_Å": [2.094, 2.105, 2.116]}, "charge_-1": {"change_in_formation_energy_meV": [119, 0, -118], "mean_distance_from_N_to_its_3_nearest_Sn_Å": [2.049, 2.058, 2.067]}, "(+2/0)_between_different_centres_above_the_valence_band_eV": [1.976, 1.974, 1.978], "(0/-1)_above_the_valence_band_eV": [2.412, 2.41, 2.405]}, "biaxial_strain_on_(0 0 1)": {"strain_%": [-2.0, -1.0, 0.0, 1.0, 2.0], "stress_GPa": [-6.99, -3.38, 0.0, 3.14, 6.02], "volume_change_per_unit_strain": 1.32, "band_gap_eV": [3.184, 3.058, 2.944, 2.844, 2.76], "rise_of_the_valence_top_beyond_its_mean_slope_meV": [-8, -2, 0, -2, -9], "charge_+2": {"change_in_formation_energy_meV": [-6, 7, 0, -26, -71], "the_same_at_the_conduction_band_meV": [474, 234, 0, -226, -440], "mean_distance_from_N_to_its_1_nearest_N_Å": [1.272, 1.274, 1.276, 1.277, 1.278]}, "charge_0": {"change_in_formation_energy_meV": [207, 99, 0, -90, -170], "mean_distance_from_N_to_its_3_nearest_Sn_Å": [2.089, 2.097, 2.105, 2.113, 2.121]}, "charge_-1": {"change_in_formation_energy_meV": [188, 93, 0, -88, -169], "mean_distance_from_N_to_its_3_nearest_Sn_Å": [2.047, 2.053, 2.058, 2.064, 2.069]}, "(+2/0)_between_different_centres_above_the_valence_band_eV": [2.08, 2.02, 1.974, 1.941, 1.924], "(0/-1)_above_the_valence_band_eV": [2.391, 2.403, 2.41, 2.412, 2.411]}, "uniaxial_stress_along_[1 0 0]_unless_another_is_named": {"strain_%": [-1.0, 0.0, 1.0], "stress_GPa": [-1.34, 0.0, 1.36], "volume_change_per_unit_strain": 0.27, "band_gap_eV": [2.968, 2.944, 2.923], "charge_+2": {"direction": ["[1 0 0]", null, "[0 1 0]"], "change_in_formation_energy_meV": [-44, 0, -51], "the_same_at_the_conduction_band_meV": [3, 0, -94], "mean_distance_from_N_to_its_1_nearest_N_Å": [1.275, 1.276, 1.276]}, "charge_0": {"direction": ["[1 0 0]", null, "[0 1 0]"], "change_in_formation_energy_meV": [16, 0, -23], "mean_distance_from_N_to_its_3_nearest_Sn_Å": [2.103, 2.105, 2.107]}, "charge_-1": {"direction": ["[0 1 0]", null, "[1 0 0]"], "change_in_formation_energy_meV": [8, 0, -29], "mean_distance_from_N_to_its_3_nearest_Sn_Å": [2.058, 2.058, 2.06]}, "(+2/0)_between_different_centres_above_the_valence_band_eV": [2.004, 1.974, 1.988], "(0/-1)_above_the_valence_band_eV": [2.401, 2.41, 2.404]}}, "run_times": ["HSE06 relaxation and search for lower states of the perfect supercell, in the DFT code (120 atoms): 27 s on one H200.", "HSE06 relaxation and search for lower states, in the DFT code, 3 runs (120 atoms): 25 to 27 s each on one H100.", "HSE06 relaxations and searches for lower states under strain of the perfect supercell, in the DFT code, 3 runs (120 atoms): 38 to 43 s each on one H200.", "HSE06 relaxations and searches for lower states under strain of the perfect supercell, in the DFT code (120 atoms): 67 s on one H100.", "HSE06 relaxations and searches for lower states under strain, in the DFT code, 3 runs (120 atoms): 130 to 157 s each on one H100.", "DD-r²SCAN relaxation and search for lower states of the perfect supercell, in the DFT code (120 atoms): 31 s on one H200.", "DD-r²SCAN relaxation and search for lower states, in the DFT code, 3 runs (120 atoms): 34 to 36 s each on one H100.", "r²SCAN relaxation and search for lower states of the perfect supercell, in the DFT code (120 atoms): 69 s on 8 vCPUs (AMD EPYC).", "r²SCAN relaxation and search for lower states, in the DFT code, 3 runs (120 atoms): 301 to 904 s each on 8 vCPUs (Intel Xeon)."]}